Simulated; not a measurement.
{"material": "P6₃/mmc CaIn₂P₂(10-10) on P-4m2 AlInAs₂(100) [zincblende (110)]", "family": "junctions of semiconductors and insulators", "design": {"substrate": "AlInAs2", "film": "CaIn2P2", "fit": 1}, "method": "One abrupt interface between two stoichiometric slabs in vacuum, at 0 K, with the film strained to the substrate. Indices are on the axes of each space group's standard setting. Each crystal was relaxed beforehand in r²SCAN+rVV10 in VASP. The learned potential PET-MAD ranked its faces and endings, and with D3 chose the arrangement, and but for magnetic metals and some other magnets set the film's thinning and inner displacements and each slab's far face, which DFT holds as they are. r²SCAN+rVV10 in our DFT code (PAW, 480 eV, dipole correction) relaxed up to 6 Å on each side of the interface, and the same atoms of each slab alone, for up to three pairs of endings. The values are those of the pair with the highest work of separation less the cost of its two cuts, which is the potential's less what the bare slabs gain in DFT. Band edges are those of the unstrained bulk crystals in HSE06, plus any spin–orbit shift from r²SCAN in VASP, lined up by the atoms' potentials in each slab's middle, and followed to the interface along any field there.", "check_against_measurements": {"summary": "The valence offsets were compared with published measurements on 103 pairs, whatever face was measured, and the conduction offsets on 40, many of them derived from measured gaps. They were 0.91 and 0.93 eV off (root mean square). Half of the valence offsets were within 0.38 eV, but 19 missed by over 1 eV, and the worst by 3.9 eV. Sorted afterwards, those with a face that is said to be made neutral by a partly filled plane, or with a warning of a field, did no better than predicting no change, and those with a gap of over 6 eV were about 1.2 eV off. The work and the dipole are unchecked. About a fifth of the library was added after this comparison: most of its magnets, ordered alloys and semimetals, every crystal of over 24 atoms, and those with Pr, Nd or a noble gas.", "properties": {"valence offset": {"bar": "missed, with a mean error in a change of 0.92 eV, against a bar of 0.35 and 1.76 for predicting no change", "least_change_taken_as_resolved": "0.95 eV"}, "conduction offset": {"bar": "missed, with a mean error in a change of 0.70 eV, against a bar of 0.35 and 1.42 for predicting no change", "least_change_taken_as_resolved": "0.95 eV"}}}, "warnings": ["Under this face, AlInAs₂'s ordered cell has planes with unlike shares of In and Al, where a random alloy's are alike. So its bare levels and the values belong to this ordering and ending, and needn't be the alloy's.", "AlInAs₂ is a small ordered cell, which stands for a crystal whose mixed atoms are usually disordered. Its gap and band edges may differ from a random one's by a few tenths of an eV.", "Nothing tests how far the two crystals would react in time, or whether this interface could be grown. Other faces, endings or oxygen contents can give very different values."], "caution": "Some of these results are doubtful; see the notes after them.", "substrate": {"formula": "AlInAs2", "space_group": "P-4m2", "lattice_lengths_A": [4.14, 4.14, 5.898], "face": "(100)", "cells_in_the_ending": 1, "outer_planes_before_relaxing": "AlAs, InAs at 2.1 Å", "on_the_relaxed_bare_face": "each element's outermost atom lies at a depth of 0.0 Å for As, 0.8 Å for Al and 2.2 Å for In", "hse06_gap_eV": 1.4, "r2scan_rvv10_gap_without_spin_orbit_coupling_eV": 1.22, "spin_orbit_coupling_included": true, "bare_ionisation_energy_eV": 5.45, "bare_electron_affinity_eV": 4.05}, "film": {"formula": "CaIn2P2", "space_group": "P6_3/mmc", "lattice_lengths_A": [4.036, 4.036, 17.422], "face": "(10-10)", "cells_in_the_ending": 1, "outer_planes_before_relaxing": "In₂, P₂ at 1.2 Å, Ca₂ at 2.3 Å", "on_the_relaxed_bare_face": "each element's outermost atom lies at a depth of 0.0 Å for In, 0.5 Å for P and 1.8 Å for Ca", "note": "The lattice lengths are the unstrained crystal's, and the bare levels the strained film's.", "hse06_gap_eV": 1.14, "r2scan_rvv10_gap_without_spin_orbit_coupling_eV": 0.86, "spin_orbit_coupling_included": true, "bare_ionisation_energy_eV": 3.34, "bare_electron_affinity_eV": 2.2}, "fit": "1 cell of CaIn₂P₂(10-10) on 3 of AlInAs₂(100), with [1-210] along [010], in 73.3 Å² and 142 atoms; the film is strained by +2.6% and +1.6% in the plane and −1.3% along its normal", "values": {"valence_offset_eV": 0.93, "conduction_offset_eV": 0.68, "work_of_separation_J_per_m2": 0.86, "shortest_distance_across_A": 2.37, "interface_dipole_eV": -1.18, "alignment": "staggered (type II), with the lower conduction edge in AlInAs₂ and the higher valence edge in CaIn₂P₂"}, "standard_errors": {}, "definitions": {"valence_offset_eV": "The film's valence edge less the substrate's.", "conduction_offset_eV": "The film's conduction edge less the substrate's.", "work_of_separation_J_per_m2": "The energy to part the interface into two relaxed slabs, with the film still strained.", "shortest_distance_across_A": "The shortest distance between an atom of the substrate and one of the film.", "interface_dipole_eV": "How far joining raises the film's levels against the substrate's, from where a common vacuum level puts them."}, "search": ["the learned potential PET-MAD, with D3's dispersion, relaxed 32 placings of 2 pairs of endings, and has a work of separation of 0.87 J/m² for this one", "AlInAs₂ ends, before relaxing and in one cell of its face, in AlAs, InAs at 2.1 Å", "CaIn₂P₂ ends, before relaxing and in one cell of its face, in In₂, P₂ at 1.2 Å, Ca₂ at 2.3 Å", "AlInAs₂'s indices are on its ordered cell's axes, and its (100) is the (110) face of its parent zincblende"], "other_endings": ["in the same DFT with AlInAs₂ ending in InAs, AlAs at 2.1 Å, which ranks 0.51 J/m² behind: valence offset +1.50 eV, conduction offset +1.24 eV, dipole −0.50 eV and work of separation 0.36 J/m², with a bare ionisation energy of 5.33 eV for AlInAs₂ and In–As nearest across (its joined cell's furthest atom, of In, moved 0.58 Å; less sure, for charge in r²SCAN's own bands and states deep in a bare slab's gap)"], "bonding": "shortest distance across 2.37 Å (P–Al, the film's atom first); contacts within 1.17 times their covalent radii and 0.7 Å of both atoms' shortest: P–Al 2.7 per nm² at 2.37–2.48 Å, In–As 1.4 per nm² at 2.63 Å, Ca–As 2.7 per nm² at 2.98–3.02 Å", "structure": {"cell_A": [[4.14, 0.0, 0.0], [0.0, 17.695, 0.0], [0.0, 0.0, 64.0]], "symbols": "In As Al As In As Al As In As Al As In As Al As In As Al As In As Al As In As Al As In As Al As In As Al As In As Al As In As Al As In As Al As In As Al As In As Al As In As Al As In As Al As In As Al As In As Al As In In P P Ca Ca In In P P In In P P Ca Ca In In P P In In P P Ca Ca In In P P In In P P Ca Ca In In P P In In P P Ca Ca In In P P In In P P Ca Ca In In P P In In P P Ca Ca P P In In", "substrate_atoms": 72, "positions_from_the_learned_potential_A": [[4.14, 17.25, 8.26], [2.07, 4.08, 7.6], [2.07, 2.95, 9.78], [0.0, 1.6, 9.85], [0.0, 17.68, 11.94], [2.07, 4.27, 11.91], [2.07, 2.95, 13.99], [0.0, 1.6, 13.99], [0.0, 0.0, 16.06], [2.07, 4.3, 16.06], [2.07, 2.95, 18.13], [0.0, 1.6, 18.13], [0.0, 0.0, 20.2], [2.07, 4.3, 20.2], [2.07, 2.95, 22.27], [0.0, 1.6, 22.27], [0.0, 0.0, 24.34], [2.07, 4.3, 24.34], [2.07, 2.96, 26.39], [4.14, 1.61, 26.45], [4.14, 0.03, 28.55], [2.07, 4.36, 28.45], [2.06, 2.64, 30.12], [4.13, 1.54, 30.81], [4.14, 5.46, 8.26], [2.07, 9.97, 7.6], [2.07, 8.85, 9.78], [0.0, 7.5, 9.85], [0.0, 5.88, 11.94], [2.07, 10.16, 11.91], [2.07, 8.85, 13.99], [0.0, 7.5, 13.99], [0.0, 5.9, 16.06], [2.07, 10.2, 16.06], [2.07, 8.85, 18.13], [0.0, 7.5, 18.13], [0.0, 5.9, 20.2], [2.07, 10.2, 20.2], [2.07, 8.85, 22.27], [0.0, 7.5, 22.27], [0.0, 5.9, 24.34], [2.07, 10.2, 24.34], [2.07, 8.79, 26.38], [4.14, 7.45, 26.45], [4.14, 5.99, 28.66], [2.07, 10.12, 28.45], [2.06, 8.79, 30.54], [4.13, 7.47, 30.83], [4.14, 11.36, 8.26], [2.07, 15.87, 7.6], [2.07, 14.74, 9.78], [0.0, 13.4, 9.85], [0.0, 11.78, 11.94], [2.07, 16.06, 11.91], [2.07, 14.75, 13.99], [0.0, 13.4, 13.99], [0.0, 11.8, 16.06], [2.07, 16.09, 16.06], [2.07, 14.75, 18.13], [0.0, 13.4, 18.13], [0.0, 11.8, 20.2], [2.07, 16.09, 20.2], [2.07, 14.75, 22.27], [0.0, 13.4, 22.27], [0.0, 11.8, 24.34], [2.07, 16.09, 24.34], [2.07, 14.77, 26.4], [4.14, 13.43, 26.37], [0.0, 11.67, 28.29], [2.07, 16.13, 28.46], [2.06, 14.69, 30.44], [4.13, 13.34, 30.26], [4.14, 2.28, 56.39], [4.14, 5.08, 56.4], [2.07, 6.42, 55.76], [2.07, 0.95, 55.75], [4.14, 16.79, 54.45], [4.13, 8.26, 54.45], [2.07, 2.27, 53.37], [2.07, 5.1, 53.37], [2.06, 9.89, 53.46], [2.07, 15.16, 53.46], [0.0, 13.94, 52.41], [4.13, 11.12, 52.4], [4.14, 6.27, 52.28], [4.14, 1.1, 52.28], [2.07, 16.87, 51.13], [2.06, 8.19, 51.12], [4.14, 2.28, 49.95], [0.0, 5.08, 49.95], [4.13, 9.92, 49.98], [0.01, 15.13, 49.98], [2.08, 13.92, 48.85], [2.06, 11.13, 48.85], [2.07, 6.28, 48.82], [2.07, 1.08, 48.82], [0.0, 16.95, 47.68], [4.14, 8.1, 47.68], [2.07, 2.28, 46.5], [2.07, 5.08, 46.5], [2.06, 9.92, 46.53], [2.08, 15.13, 46.53], [0.01, 13.92, 45.4], [4.13, 11.13, 45.4], [4.14, 6.28, 45.37], [0.0, 1.08, 45.37], [2.07, 16.95, 44.23], [2.07, 8.1, 44.23], [4.14, 2.28, 43.05], [0.0, 5.08, 43.05], [4.13, 9.92, 43.08], [0.01, 15.13, 43.08], [2.08, 13.92, 41.95], [2.06, 11.13, 41.95], [2.07, 6.28, 41.92], [2.07, 1.08, 41.92], [0.0, 16.95, 40.78], [4.14, 8.1, 40.78], [2.07, 2.28, 39.6], [2.07, 5.08, 39.6], [2.06, 9.92, 39.63], [2.08, 15.13, 39.63], [0.01, 13.92, 38.5], [4.13, 11.13, 38.5], [4.14, 6.28, 38.48], [0.0, 1.08, 38.47], [2.07, 17.15, 37.24], [2.07, 7.94, 37.32], [4.14, 2.38, 36.09], [0.0, 5.17, 36.01], [4.14, 9.8, 36.21], [4.14, 15.22, 36.1], [2.07, 13.65, 35.83], [2.07, 10.92, 35.19], [2.07, 6.36, 34.95], [2.06, 1.22, 35.0], [4.13, 0.07, 33.44], [4.14, 7.87, 33.75], [2.06, 10.22, 32.6], [2.06, 15.75, 32.55], [4.14, 14.36, 33.38], [4.13, 11.75, 32.33]], "relaxed_positions_A": [[4.14, 17.25, 8.26], [2.07, 4.08, 7.6], [2.07, 2.95, 9.78], [0.0, 1.6, 9.85], [0.0, 17.68, 11.94], [2.07, 4.27, 11.91], [2.07, 2.95, 13.99], [0.0, 1.6, 13.99], [0.0, 0.0, 16.06], [2.07, 4.3, 16.06], [2.07, 2.95, 18.13], [0.0, 1.6, 18.13], [0.0, 0.0, 20.2], [2.07, 4.3, 20.2], [2.07, 2.95, 22.27], [0.0, 1.6, 22.27], [0.0, 0.0, 24.34], [2.07, 4.3, 24.34], [2.07, 2.97, 26.4], [4.14, 1.61, 26.45], [4.14, 0.05, 28.58], [2.07, 4.37, 28.46], [2.07, 2.64, 30.14], [4.14, 1.55, 30.83], [4.14, 5.46, 8.26], [2.07, 9.97, 7.6], [2.07, 8.85, 9.78], [0.0, 7.5, 9.85], [0.0, 5.88, 11.94], [2.07, 10.16, 11.91], [2.07, 8.85, 13.99], [0.0, 7.5, 13.99], [0.0, 5.9, 16.06], [2.07, 10.2, 16.06], [2.07, 8.85, 18.13], [0.0, 7.5, 18.13], [0.0, 5.9, 20.2], [2.07, 10.2, 20.2], [2.07, 8.85, 22.27], [0.0, 7.5, 22.27], [0.0, 5.9, 24.34], [2.07, 10.2, 24.34], [2.07, 8.79, 26.4], [4.14, 7.44, 26.46], [4.14, 6.0, 28.68], [2.07, 10.12, 28.46], [2.07, 8.79, 30.57], [4.14, 7.46, 30.85], [4.14, 11.36, 8.26], [2.07, 15.87, 7.6], [2.07, 14.74, 9.78], [0.0, 13.4, 9.85], [0.0, 11.78, 11.94], [2.07, 16.06, 11.91], [2.07, 14.75, 13.99], [0.0, 13.4, 13.99], [0.0, 11.8, 16.06], [2.07, 16.09, 16.06], [2.07, 14.75, 18.13], [0.0, 13.4, 18.13], [0.0, 11.8, 20.2], [2.07, 16.09, 20.2], [2.07, 14.75, 22.27], [0.0, 13.4, 22.27], [0.0, 11.8, 24.34], [2.07, 16.09, 24.34], [2.07, 14.77, 26.41], [4.14, 13.42, 26.37], [-0.0, 11.68, 28.3], [2.07, 16.15, 28.47], [2.07, 14.69, 30.46], [4.14, 13.35, 30.26], [4.14, 2.25, 56.39], [4.14, 5.05, 56.41], [2.07, 6.39, 55.77], [2.07, 0.92, 55.76], [4.14, 16.76, 54.46], [4.13, 8.23, 54.46], [2.07, 2.24, 53.38], [2.07, 5.07, 53.38], [2.06, 9.86, 53.46], [2.07, 15.13, 53.47], [-0.0, 13.91, 52.42], [4.13, 11.09, 52.41], [4.14, 6.24, 52.29], [4.14, 1.07, 52.29], [2.07, 16.83, 51.14], [2.06, 8.16, 51.13], [4.14, 2.25, 49.96], [-0.0, 5.05, 49.96], [4.13, 9.89, 49.98], [0.0, 15.1, 49.99], [2.08, 13.89, 48.86], [2.06, 11.1, 48.86], [2.07, 6.25, 48.83], [2.07, 1.05, 48.83], [-0.0, 16.92, 47.68], [4.14, 8.07, 47.68], [2.07, 2.25, 46.51], [2.07, 5.05, 46.51], [2.06, 9.89, 46.53], [2.07, 15.1, 46.54], [0.01, 13.89, 45.41], [4.13, 11.1, 45.41], [4.14, 6.25, 45.38], [-0.0, 1.05, 45.38], [2.07, 16.92, 44.23], [2.07, 8.07, 44.24], [4.14, 2.25, 43.06], [-0.0, 5.05, 43.06], [4.13, 9.89, 43.09], [0.0, 15.1, 43.09], [2.08, 13.89, 41.96], [2.06, 11.1, 41.96], [2.07, 6.25, 41.93], [2.07, 1.05, 41.93], [-0.0, 16.92, 40.79], [4.14, 8.07, 40.79], [2.07, 2.25, 39.61], [2.07, 5.05, 39.61], [2.06, 9.89, 39.64], [2.07, 15.1, 39.64], [0.01, 13.89, 38.51], [4.13, 11.1, 38.51], [4.14, 6.25, 38.48], [-0.0, 1.05, 38.48], [2.07, 17.15, 37.24], [2.07, 7.9, 37.34], [4.14, 2.35, 36.12], [-0.0, 5.15, 36.03], [4.14, 9.76, 36.22], [4.14, 15.2, 36.12], [2.07, 13.6, 35.78], [2.07, 10.85, 35.19], [2.07, 6.33, 34.94], [2.07, 1.22, 35.0], [4.14, 0.09, 33.47], [4.14, 7.84, 33.81], [2.07, 10.26, 32.58], [2.07, 15.74, 32.58], [4.14, 14.37, 33.45], [4.14, 11.8, 32.38]], "largest_force_eV_per_A": 0.035}, "notes_on_the_results": {"warnings": ["Alone, the slab of CaIn₂P₂ has states deep in its gap, as a face that isn't fully reconstructed does. Its bare levels, the dipole and the work may therefore be far from a real surface's, and so may the line-up where the crystals hardly bond.", "The joined cell has rearranged, moving an atom of In in CaIn₂P₂ by 1.9 Å, and another search could end elsewhere."]}, "run_times": ["structure search with the learned potential PET-MAD and D3 (142 atoms): 228 s on 16 vCPUs (AMD EPYC).", "r²SCAN+rVV10 potentials and edges of a bulk crystal in our DFT code, 2 runs (4 to 10 atoms): 4 to 14 s each on 16 vCPUs (AMD EPYC, Intel Xeon).", "HSE06 band edges of a bulk crystal in our DFT code, 2 runs (4 to 10 atoms): 7 to 13 s each on 16 vCPUs (AMD EPYC, Intel Xeon).", "r²SCAN+rVV10 relaxation of a slab in our DFT code, 5 runs (70 to 142 atoms): 43 to 868 s each on 16 vCPUs (AMD EPYC, Intel Xeon).", "r²SCAN+rVV10 single point of a slab in our DFT code, 5 runs (70 to 142 atoms): 60 to 499 s each on 16 vCPUs (AMD EPYC, Intel Xeon)."]}